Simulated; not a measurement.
{"material": "P6₃/mmc Zr₂InN(0001) on Fm-3m MgS(100)", "family": "metals on semiconductors and insulators", "design": {"substrate": "MgS", "film": "Zr2InN", "fit": 1}, "method": "One abrupt interface between two stoichiometric slabs in vacuum, at 0 K, with the film strained to the substrate. Indices are on the axes of each space group's standard setting. Each crystal was relaxed beforehand in r²SCAN+rVV10 in VASP. The learned potential PET-MAD ranked its faces and endings, and with D3 chose the arrangement, and but for magnetic metals and some other magnets set the film's thinning and inner displacements and each slab's far face, which DFT holds as they are. r²SCAN+rVV10 in our DFT code (PAW, 480 eV, dipole correction) relaxed up to 6 Å on each side of the interface, and the same atoms of each slab alone, for up to three pairs of endings. The values are those of the pair with the highest work of separation less the cost of its two cuts, which is the potential's less what the bare slabs gain in DFT. Band edges are those of the unstrained bulk crystals in HSE06, plus any spin–orbit shift from r²SCAN in VASP, lined up by the atoms' potentials in each slab's middle, and followed to the interface along any field there.", "check_against_measurements": {"summary": "The barriers were compared with published measurements on 249 pairs, whatever face was measured and with a pair's two barriers related by its measured gap, and were 0.45 eV off for electrons and 0.53 for holes (root mean square), with the largest misses on wide gaps. Their differences between two substrates under one metal beat predicting none, though for electrons only narrowly without the gaps of over 5 eV, but those between two metals on one substrate didn't: they were 0.44 eV off against 0.38, though 70% of those measured at 0.2 eV or more had the right sign. The works were compared with those of 62 pairs, mostly from liquid drops on ceramics or glass and then raised by 28% (the median by which the solid metals' calculated surface energies exceed their liquids' measured surface tensions), and were 0.76 J/m² too high on average, most of all on nitrides, SiC and diamond, and their differences were worse than predicting none (1.04 against 0.54 J/m²). The dipole is unchecked. Where two metals' barriers were calculated to differ by 0.65 eV or more, the measured difference was typically a third of that, so a ranking of metals is the calculation's, and may not hold in real contacts. The 25 electron barriers that were calculated at 0.6 eV or less, with 1.5 eV or more for holes, were 0.5 eV too low on average. About a fifth of the library was added after this comparison: most of its magnets, ordered alloys and semimetals, every crystal of over 24 atoms, and those with Pr, Nd or a noble gas. Eleven electron barriers with those metals, seven of them Cr's, were then 0.77 eV off, or 0.43 without Cr on BN, which was 2.2 eV too low. Three more were stopped unfinished.", "properties": {"electron barrier": {"bar": "missed, with an error in a change of substrate of 0.63 eV, against a bar of 0.40 and 1.31 for predicting no change", "least_change_taken_as_resolved": "0.65 eV"}, "hole barrier": {"bar": "missed, with an error in a change of substrate of 0.80 eV, against a bar of 0.40 and 1.71 for predicting no change", "least_change_taken_as_resolved": "0.8 eV"}}, "failed": {"a barrier's change between two metals on one substrate": "an error of 0.44 eV, against a bar of 0.40 and 0.38 for predicting no change", "work of separation": "an error in a change of 1.04 J/m², against a bar of 0.45 and 0.54 for predicting no change"}}, "known_limit": "Against measurements of liquid metals on crystals with a gap, this method's works of separation did worse than predicting no change. They are those of ideal, clean faces, and can be many times the measured ones, above all on diamond, SiC and nitrides. Our DFT code often warns that a k-mesh, which is shifted off Γ, lacks the crystal's symmetry. For 107 bulk crystals with that warning, the HSE06 gaps were within 0.1 eV of VASP's. Its effect on the slabs is untested.", "warnings": ["Nothing tests how far the two crystals would react in time, or whether this interface could be grown. Other faces, endings or oxygen contents can give very different values."], "substrate": {"formula": "MgS", "space_group": "Fm-3m", "lattice_lengths_A": [5.18, 5.18, 5.18], "face": "(100)", "cells_in_the_ending": 1, "outer_planes_before_relaxing": "MgS, MgS at 2.6 Å", "on_the_relaxed_bare_face": "each element's outermost atom lies at a depth of 0.0 Å for S and 0.2 Å for Mg", "hse06_gap_eV": 3.83, "r2scan_rvv10_gap_without_spin_orbit_coupling_eV": 3.46, "spin_orbit_coupling_included": false, "bare_ionisation_energy_eV": 5.99, "bare_electron_affinity_eV": 2.16}, "film": {"formula": "Zr2InN", "space_group": "P6_3/mmc", "lattice_lengths_A": [3.285, 3.285, 14.876], "face": "(0001)", "cells_in_the_ending": 1, "outer_planes_before_relaxing": "Zr, N at 1.3 Å, Zr at 2.5 Å", "on_the_relaxed_bare_face": "each element's outermost atom lies at a depth of 0.0 Å for Zr, 1.3 Å for N and 5.0 Å for In", "note": "The lattice lengths are the unstrained crystal's, and the bare levels the strained film's.", "bare_work_function_eV": 4.58}, "fit": "15 cells of Zr₂InN(0001) on 10 of MgS(100), with [25-70] along [01-2], in 134.2 Å² and 260 atoms; the film is strained by −0.3% and −4.0% in the plane and +1.5% along its normal", "values": {"electron_barrier_eV": 0.07, "hole_barrier_eV": 3.77, "work_of_separation_J_per_m2": 1.63, "shortest_distance_across_A": 2.7, "interface_dipole_eV": 2.35}, "standard_errors": {}, "definitions": {"electron_barrier_eV": "The substrate's conduction edge less the Fermi level.", "hole_barrier_eV": "The Fermi level less the substrate's valence edge.", "work_of_separation_J_per_m2": "The energy to part the interface into two relaxed slabs, with the film still strained.", "shortest_distance_across_A": "The shortest distance between an atom of the substrate and one of the film.", "interface_dipole_eV": "How far joining raises the film's levels against the substrate's, from where a common vacuum level puts them."}, "search": ["the learned potential PET-MAD, with D3's dispersion, relaxed 32 placings of 2 pairs of endings, and has a work of separation of 1.75 J/m² for this one", "MgS ends, before relaxing and in one cell of its face, in MgS, MgS at 2.6 Å", "Zr₂InN ends, before relaxing and in one cell of its face, in Zr, N at 1.3 Å, Zr at 2.5 Å"], "other_endings": ["in the same DFT with Zr₂InN ending in In, Zr at 2.5 Å, which ranks 1.27 J/m² behind: electron barrier 1.57 eV, hole barrier 2.26 eV, dipole +0.32 eV and work of separation 0.40 J/m², with a bare work function of 4.05 eV for Zr₂InN and In–S nearest across (its joined cell's furthest atom, of S, moved 0.24 Å)"], "bonding": "shortest distance across 2.70 Å (Zr–S, the film's atom first); contacts within 1.17 times their covalent radii and 0.7 Å of both atoms' shortest: Zr–S 15.7 per nm² at 2.70–3.07 Å, Zr–Mg 15.7 per nm² at 2.91–3.43 Å", "structure": {"cell_A": [[3.663, 10.989, 0.0], [-10.989, 3.663, 0.0], [0.0, 0.0, 44.8]], "symbols": "Mg S Mg S Mg S Mg S Mg S Mg S Mg S Mg S Mg S Mg S Mg S Mg S Mg S Mg S Mg S Mg S Mg S Mg S Mg S Mg S Mg S Mg S Mg S Mg S Mg S Mg S Mg S Mg S Mg S Mg S Mg S Mg S Mg S Mg S Mg S Mg S Mg S Mg S Mg S Mg S Mg S Mg S Mg S Mg S Mg S Mg S Mg S Mg S Mg S Mg S Mg S Mg S Mg S Mg S Mg S Mg S Mg S Mg S Mg S Mg S Mg S Mg S Mg S Mg S Mg S Mg S Mg S Mg S Mg S Mg S In Zr N Zr In Zr N Zr In Zr N Zr In Zr N Zr In Zr N Zr In Zr N Zr In Zr N Zr In Zr N Zr In Zr N Zr In Zr N Zr In Zr N Zr In Zr N Zr In Zr N Zr In Zr N Zr In Zr N Zr In Zr N Zr In Zr N Zr In Zr N Zr In Zr N Zr In Zr N Zr In Zr N Zr In Zr N Zr In Zr N Zr In Zr N Zr In Zr N Zr In Zr N Zr In Zr N Zr In Zr N Zr In Zr N Zr In Zr N Zr", "substrate_atoms": 140, "positions_from_the_learned_potential_A": [[-3.67, 7.32, 7.16], [-5.5, 5.49, 6.98], [-5.49, 5.49, 9.59], [-7.33, 7.32, 9.67], [-7.33, 3.66, 12.23], [-5.49, 5.49, 12.23], [-5.49, 5.49, 14.82], [-3.66, 3.66, 14.82], [-7.33, 3.66, 17.41], [-5.49, 5.49, 17.41], [-5.49, 5.5, 19.92], [-7.34, 3.67, 20.08], [-7.33, 3.64, 22.67], [-5.21, 5.57, 23.1], [-3.67, 10.99, 7.16], [-5.5, 9.15, 6.98], [-5.49, 9.16, 9.59], [-7.33, 10.99, 9.67], [-7.33, 7.33, 12.23], [-5.49, 9.16, 12.23], [-5.49, 9.16, 14.82], [-3.66, 7.33, 14.82], [-7.33, 7.33, 17.41], [-5.49, 9.16, 17.41], [-5.48, 9.17, 19.96], [-7.24, 7.35, 20.23], [-7.33, 7.0, 22.73], [-5.18, 9.37, 23.16], [-7.33, 3.66, 7.16], [-5.5, 12.82, 6.98], [-5.49, 12.82, 9.59], [-7.33, 14.65, 9.67], [-7.33, 10.99, 12.23], [-5.49, 12.82, 12.23], [-5.49, 12.82, 14.82], [-3.66, 10.99, 14.82], [-7.33, 10.99, 17.41], [-5.49, 12.82, 17.41], [-5.52, 12.83, 19.91], [-7.37, 10.94, 20.19], [-7.55, 10.87, 22.64], [-5.85, 12.73, 23.07], [-0.0, 7.32, 7.16], [-1.83, 5.49, 6.98], [-1.83, 5.49, 9.59], [-3.66, 7.32, 9.67], [-3.66, 3.66, 12.23], [-1.83, 5.49, 12.23], [-1.83, 5.49, 14.82], [-0.0, 3.66, 14.82], [-3.66, 3.66, 17.41], [-1.83, 5.49, 17.41], [-1.81, 5.49, 19.91], [-3.65, 3.77, 20.01], [-3.59, 3.55, 22.5], [-1.76, 5.44, 23.1], [-0.0, 10.99, 7.16], [-1.83, 9.15, 6.98], [-1.83, 9.16, 9.59], [-3.66, 10.99, 9.67], [-3.66, 7.33, 12.23], [-1.83, 9.16, 12.23], [-1.83, 9.16, 14.82], [-0.0, 7.33, 14.82], [-3.66, 7.33, 17.41], [-1.83, 9.16, 17.41], [-1.84, 9.19, 19.93], [-3.62, 7.36, 20.18], [-3.47, 7.44, 22.63], [-1.72, 9.3, 23.11], [-3.67, 3.66, 7.16], [-1.83, 12.82, 6.98], [-1.83, 12.82, 9.59], [-7.33, 3.66, 9.67], [-3.66, 10.99, 12.23], [-5.49, 1.83, 12.23], [-1.83, 12.82, 14.82], [-0.0, 10.99, 14.82], [-3.66, 10.99, 17.41], [-1.83, 12.82, 17.41], [-5.49, 1.87, 19.91], [-3.72, 11.0, 20.12], [-3.68, 11.38, 22.59], [-5.46, 1.97, 22.39], [-7.33, 7.32, 7.16], [-9.16, 5.49, 6.98], [-9.16, 5.49, 9.59], [-0.0, 3.66, 9.67], [0.0, 0.0, 12.23], [-9.16, 5.49, 12.23], [-9.16, 5.49, 14.82], [-7.33, 3.66, 14.82], [0.0, 0.0, 17.41], [-9.16, 5.49, 17.41], [-9.17, 5.46, 19.95], [-7.36, 14.55, 20.01], [-0.09, 0.09, 22.5], [-9.19, 5.34, 22.46], [-7.33, 10.99, 7.16], [1.83, 5.49, 6.98], [-9.16, 9.16, 9.59], [-0.0, 7.32, 9.67], [0.0, 3.66, 12.23], [-9.16, 9.16, 12.23], [1.83, 5.49, 14.82], [-7.33, 7.33, 14.82], [0.0, 3.66, 17.41], [1.83, 5.49, 17.41], [-9.14, 9.11, 19.92], [0.03, 3.72, 20.03], [0.01, 3.39, 22.52], [1.72, 5.28, 23.18], [3.66, 10.99, 7.16], [1.83, 9.15, 6.98], [1.83, 9.16, 9.59], [-0.0, 10.99, 9.67], [0.0, 7.33, 12.23], [1.83, 9.16, 12.23], [1.83, 9.16, 14.82], [-7.33, 10.99, 14.82], [0.0, 7.33, 17.41], [1.83, 9.16, 17.41], [1.8, 9.14, 19.92], [0.0, 7.31, 20.19], [-0.03, 7.31, 22.64], [1.7, 9.17, 23.08], [-0.0, 3.66, 7.16], [-1.83, 1.83, 6.98], [-1.83, 1.83, 9.59], [-3.66, 3.66, 9.67], [0.0, 10.99, 12.23], [-1.83, 1.83, 12.23], [-1.83, 1.83, 14.82], [3.66, 10.99, 14.82], [0.0, 10.99, 17.41], [-1.83, 1.83, 17.41], [-1.84, 1.83, 19.89], [-0.03, 10.92, 20.01], [-0.04, 11.22, 22.48], [-1.85, 1.82, 22.34], [-4.69, 11.41, 37.82], [-6.33, 10.6, 35.29], [-6.25, 12.47, 34.03], [-4.7, 11.41, 32.74], [-6.36, 10.58, 30.24], [-4.67, 11.4, 27.8], [-6.23, 12.48, 26.55], [-6.24, 10.65, 25.26], [-1.52, 11.17, 37.82], [-3.16, 10.36, 35.29], [-3.08, 12.22, 34.03], [-1.53, 11.17, 32.74], [-3.18, 10.34, 30.24], [-1.5, 11.16, 27.73], [-3.03, 12.18, 26.52], [-3.17, 10.21, 25.22], [1.66, 10.92, 37.82], [0.02, 10.11, 35.29], [0.1, 11.98, 34.03], [1.64, 10.92, 32.74], [-0.01, 10.1, 30.24], [1.66, 10.94, 27.71], [0.12, 11.97, 26.43], [0.04, 10.02, 25.16], [-6.4, 8.73, 37.82], [-8.04, 7.91, 35.29], [-7.96, 9.78, 34.03], [-6.41, 8.72, 32.74], [-8.07, 7.9, 30.24], [-6.4, 8.74, 27.83], [-7.93, 9.84, 26.56], [-8.07, 7.98, 25.4], [-3.23, 8.48, 37.82], [-4.86, 7.67, 35.29], [-4.79, 9.54, 34.03], [-3.24, 8.48, 32.74], [-4.89, 7.65, 30.24], [-3.23, 8.45, 27.79], [-4.78, 9.49, 26.55], [-4.97, 7.64, 25.21], [-0.05, 8.24, 37.82], [-1.69, 7.43, 35.29], [-1.61, 9.29, 34.03], [-0.06, 8.24, 32.74], [-1.72, 7.41, 30.24], [-0.05, 8.23, 27.77], [-1.59, 9.26, 26.5], [-1.71, 7.41, 25.18], [-7.87, 11.66, 37.82], [1.48, 7.18, 35.29], [1.56, 9.05, 34.03], [-7.88, 11.66, 32.74], [1.46, 7.17, 30.24], [-7.87, 11.67, 27.79], [1.6, 9.06, 26.49], [1.58, 7.22, 25.18], [-8.11, 6.04, 37.82], [-9.75, 5.23, 35.29], [-9.67, 7.1, 34.03], [-8.12, 6.04, 32.74], [-9.78, 5.21, 30.24], [-8.15, 6.03, 27.81], [-9.69, 7.11, 26.51], [-9.72, 5.25, 25.1], [-4.94, 5.8, 37.82], [-6.57, 4.98, 35.29], [-6.49, 6.85, 34.03], [-4.95, 5.79, 32.74], [-6.6, 4.97, 30.24], [-4.94, 5.78, 27.78], [-6.52, 6.87, 26.61], [-6.59, 5.0, 25.31], [-1.76, 5.55, 37.82], [-3.4, 4.74, 35.29], [-3.32, 6.61, 34.03], [-1.77, 5.55, 32.74], [-3.43, 4.72, 30.24], [-1.77, 5.54, 27.76], [-3.33, 6.62, 26.52], [-3.42, 4.79, 25.19], [1.41, 5.31, 37.82], [-0.23, 4.49, 35.29], [-0.15, 6.36, 34.03], [1.4, 5.31, 32.74], [-0.25, 4.48, 30.24], [1.38, 5.33, 27.8], [-0.13, 6.4, 26.51], [-0.2, 4.59, 25.2], [-6.65, 3.11, 37.82], [-4.62, 13.29, 35.29], [-8.2, 4.17, 34.03], [-6.66, 3.11, 32.74], [-4.65, 13.27, 30.24], [-6.6, 3.09, 27.78], [-8.19, 4.17, 26.55], [-4.55, 13.25, 25.3], [-3.47, 2.87, 37.82], [-5.11, 2.05, 35.29], [-5.03, 3.92, 34.03], [-3.48, 2.86, 32.74], [-5.14, 2.04, 30.24], [-3.46, 2.85, 27.69], [-5.01, 3.89, 26.45], [-5.14, 1.98, 25.04], [-0.3, 2.62, 37.82], [-1.93, 1.81, 35.29], [-1.86, 3.68, 34.03], [-0.31, 2.62, 32.74], [-1.96, 1.79, 30.24], [-0.32, 2.63, 27.71], [-1.85, 3.69, 26.39], [-1.92, 1.78, 25.0], [-9.82, 3.35, 37.82], [3.19, 9.87, 35.29], [-0.39, 0.75, 34.03], [-9.83, 3.35, 32.74], [3.17, 9.85, 30.24], [-9.82, 3.37, 27.76], [-0.36, 0.76, 26.46], [3.27, 9.83, 25.17]], "relaxed_positions_A": [[-3.67, 7.32, 7.16], [-5.5, 5.49, 6.98], [-5.49, 5.49, 9.59], [-7.33, 7.32, 9.67], [-7.33, 3.66, 12.23], [-5.49, 5.49, 12.23], [-5.49, 5.49, 14.82], [-3.66, 3.66, 14.82], [-7.33, 3.66, 17.41], [-5.49, 5.49, 17.41], [-5.48, 5.48, 20.03], [-7.3, 3.69, 19.96], [-7.34, 3.64, 22.64], [-5.26, 5.49, 23.01], [-3.67, 10.99, 7.16], [-5.5, 9.15, 6.98], [-5.49, 9.16, 9.59], [-7.33, 10.99, 9.67], [-7.33, 7.33, 12.23], [-5.49, 9.16, 12.23], [-5.49, 9.16, 14.82], [-3.66, 7.33, 14.82], [-7.33, 7.33, 17.41], [-5.49, 9.16, 17.41], [-5.5, 9.18, 20.16], [-7.26, 7.34, 20.08], [-7.23, 7.13, 22.69], [-5.48, 9.21, 22.9], [-7.33, 3.66, 7.16], [-5.5, 12.82, 6.98], [-5.49, 12.82, 9.59], [-7.33, 14.65, 9.67], [-7.33, 10.99, 12.23], [-5.49, 12.82, 12.23], [-5.49, 12.82, 14.82], [-3.66, 10.99, 14.82], [-7.33, 10.99, 17.41], [-5.49, 12.82, 17.41], [-5.49, 12.86, 20.05], [-7.4, 10.96, 20.12], [-7.44, 11.07, 22.67], [-5.6, 12.89, 22.58], [-0.0, 7.32, 7.16], [-1.83, 5.49, 6.98], [-1.83, 5.49, 9.59], [-3.66, 7.32, 9.67], [-3.66, 3.66, 12.23], [-1.83, 5.49, 12.23], [-1.83, 5.49, 14.82], [0.0, 3.66, 14.82], [-3.66, 3.66, 17.41], [-1.83, 5.49, 17.41], [-1.81, 5.47, 20.02], [-3.64, 3.73, 19.98], [-3.62, 3.46, 22.56], [-1.77, 5.4, 23.09], [-0.0, 10.99, 7.16], [-1.83, 9.15, 6.98], [-1.83, 9.16, 9.59], [-3.66, 10.99, 9.67], [-3.66, 7.33, 12.23], [-1.83, 9.16, 12.23], [-1.83, 9.16, 14.82], [0.0, 7.33, 14.82], [-3.66, 7.33, 17.41], [-1.83, 9.16, 17.41], [-1.85, 9.2, 20.04], [-3.62, 7.33, 20.13], [-3.52, 7.41, 22.65], [-1.8, 9.31, 23.04], [-3.67, 3.66, 7.16], [-1.83, 12.82, 6.98], [-1.83, 12.82, 9.59], [-7.33, 3.66, 9.67], [-3.66, 10.99, 12.23], [-5.49, 1.83, 12.23], [-1.83, 12.82, 14.82], [0.0, 10.99, 14.82], [-3.66, 10.99, 17.41], [-1.83, 12.82, 17.41], [-5.5, 1.85, 19.94], [-3.7, 10.96, 20.01], [-3.76, 11.24, 22.62], [-5.53, 1.9, 22.36], [-7.33, 7.32, 7.16], [-9.16, 5.49, 6.98], [-9.16, 5.49, 9.59], [-0.0, 3.66, 9.67], [0.0, 0.0, 12.23], [-9.16, 5.49, 12.23], [-9.16, 5.49, 14.82], [-7.33, 3.66, 14.82], [0.0, 0.0, 17.41], [-9.16, 5.49, 17.41], [-9.16, 5.46, 19.96], [-7.35, 14.6, 19.94], [0.02, 0.14, 22.55], [-9.09, 5.45, 22.4], [-7.33, 10.99, 7.16], [1.83, 5.49, 6.98], [-9.16, 9.16, 9.59], [-0.0, 7.32, 9.67], [0.0, 3.66, 12.23], [-9.16, 9.16, 12.23], [1.83, 5.49, 14.82], [-7.33, 7.33, 14.82], [0.0, 3.66, 17.41], [1.83, 5.49, 17.41], [-9.14, 9.11, 20.02], [0.03, 3.72, 19.99], [0.04, 3.38, 22.56], [1.74, 5.3, 23.18], [3.66, 10.99, 7.16], [1.83, 9.15, 6.98], [1.83, 9.16, 9.59], [-0.0, 10.99, 9.67], [0.0, 7.33, 12.23], [1.83, 9.16, 12.23], [1.83, 9.16, 14.82], [-7.33, 10.99, 14.82], [0.0, 7.33, 17.41], [1.83, 9.16, 17.41], [1.82, 9.18, 20.06], [-0.01, 7.31, 20.15], [-0.02, 7.33, 22.67], [1.72, 9.23, 22.94], [-0.0, 3.66, 7.16], [-1.83, 1.83, 6.98], [-1.83, 1.83, 9.59], [-3.66, 3.66, 9.67], [0.0, 10.99, 12.23], [-1.83, 1.83, 12.23], [-1.83, 1.83, 14.82], [3.66, 10.99, 14.82], [0.0, 10.99, 17.41], [-1.83, 1.83, 17.41], [-1.83, 1.82, 19.91], [-0.03, 10.93, 19.97], [-0.04, 11.24, 22.53], [-1.82, 1.8, 22.3], [-4.7, 11.35, 37.85], [-6.33, 10.54, 35.32], [-6.25, 12.41, 34.06], [-4.71, 11.35, 32.77], [-6.36, 10.52, 30.27], [-4.7, 11.35, 27.8], [-6.25, 12.39, 26.49], [-6.26, 10.49, 25.32], [-1.52, 11.11, 37.85], [-3.16, 10.3, 35.32], [-3.08, 12.17, 34.06], [-1.53, 11.11, 32.77], [-3.19, 10.28, 30.27], [-1.51, 11.11, 27.77], [-3.06, 12.15, 26.51], [-3.12, 10.22, 25.3], [1.65, 10.86, 37.85], [0.02, 10.05, 35.32], [0.09, 11.92, 34.06], [1.64, 10.86, 32.77], [-0.01, 10.04, 30.27], [1.65, 10.89, 27.73], [0.11, 11.93, 26.46], [0.03, 9.98, 25.17], [-6.41, 8.67, 37.85], [-8.04, 7.85, 35.32], [-7.96, 9.72, 34.06], [-6.42, 8.67, 32.77], [-8.07, 7.84, 30.27], [-6.4, 8.67, 27.84], [-7.94, 9.77, 26.59], [-8.08, 7.92, 25.39], [-3.23, 8.42, 37.85], [-4.87, 7.61, 35.32], [-4.79, 9.48, 34.06], [-3.24, 8.42, 32.77], [-4.9, 7.59, 30.27], [-3.23, 8.4, 27.79], [-4.74, 9.43, 26.56], [-4.96, 7.59, 25.2], [-0.06, 8.18, 37.85], [-1.69, 7.37, 35.32], [-1.61, 9.23, 34.06], [-0.07, 8.18, 32.77], [-1.72, 7.35, 30.27], [-0.05, 8.18, 27.76], [-1.57, 9.2, 26.53], [-1.71, 7.37, 25.15], [-7.87, 11.6, 37.85], [1.48, 7.12, 35.32], [1.56, 8.99, 34.06], [-7.88, 11.6, 32.77], [1.45, 7.11, 30.27], [-7.88, 11.61, 27.79], [1.58, 8.99, 26.51], [1.55, 7.15, 25.19], [-8.12, 5.98, 37.85], [-9.75, 5.17, 35.32], [-9.67, 7.04, 34.06], [-8.13, 5.98, 32.77], [-9.78, 5.15, 30.27], [-8.16, 5.97, 27.8], [-9.7, 7.05, 26.52], [-9.74, 5.17, 25.16], [-4.94, 5.74, 37.85], [-6.58, 4.92, 35.32], [-6.5, 6.79, 34.06], [-4.95, 5.73, 32.77], [-6.61, 4.91, 30.27], [-4.96, 5.72, 27.79], [-6.51, 6.81, 26.61], [-6.61, 4.97, 25.29], [-1.77, 5.49, 37.85], [-3.4, 4.68, 35.32], [-3.32, 6.55, 34.06], [-1.78, 5.49, 32.77], [-3.43, 4.66, 30.27], [-1.78, 5.47, 27.77], [-3.34, 6.59, 26.56], [-3.41, 4.76, 25.2], [1.41, 5.25, 37.85], [-0.23, 4.43, 35.32], [-0.15, 6.3, 34.06], [1.4, 5.25, 32.77], [-0.26, 4.42, 30.27], [1.39, 5.25, 27.83], [-0.14, 6.36, 26.55], [-0.22, 4.56, 25.22], [-6.65, 3.05, 37.85], [-4.62, 13.23, 35.32], [-8.21, 4.11, 34.06], [-6.66, 3.05, 32.77], [-4.65, 13.21, 30.27], [-6.64, 3.04, 27.75], [-8.21, 4.1, 26.53], [-4.59, 13.18, 25.23], [-3.48, 2.81, 37.85], [-5.11, 1.99, 35.32], [-5.03, 3.86, 34.06], [-3.49, 2.8, 32.77], [-5.14, 1.98, 30.27], [-3.48, 2.81, 27.71], [-5.02, 3.84, 26.44], [-5.1, 1.95, 25.12], [-0.3, 2.56, 37.85], [-1.94, 1.75, 35.32], [-1.86, 3.62, 34.06], [-0.31, 2.56, 32.77], [-1.97, 1.73, 30.27], [-0.34, 2.58, 27.73], [-1.86, 3.63, 26.41], [-1.93, 1.74, 25.06], [-9.83, 3.29, 37.85], [3.19, 9.81, 35.32], [-0.39, 0.69, 34.06], [-9.84, 3.29, 32.77], [3.16, 9.79, 30.27], [-9.83, 3.29, 27.75], [-0.38, 0.71, 26.48], [3.21, 9.77, 25.2]], "largest_force_eV_per_A": 0.074}, "run_times": ["structure search with the learned potential PET-MAD and D3 (260 atoms): 188 s on 16 vCPUs (Intel Xeon).", "r²SCAN+rVV10 potentials and edges of a bulk crystal in our DFT code (2 atoms): 3 s on 16 vCPUs (AMD EPYC).", "HSE06 band edges of a bulk crystal in our DFT code (2 atoms): 4 s on 16 vCPUs (AMD EPYC).", "r²SCAN+rVV10 relaxation of a slab in our DFT code, 5 runs (120 to 260 atoms): 59 to 2,101 s each on 16 vCPUs (AMD EPYC, Intel Xeon).", "r²SCAN+rVV10 single point of a slab in our DFT code, 2 runs (260 atoms): 526 to 561 s each on 60 vCPUs (Intel Xeon).", "r²SCAN+rVV10 single point of a slab in our DFT code, 3 runs (120 to 140 atoms): 73 to 657 s each on 16 vCPUs (AMD EPYC, Intel Xeon)."]}